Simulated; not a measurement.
{"formula": "LaAt4", "space_group": "P-1", "property": "orbital make-up of the electronic states", "method": {"name": "r²SCAN+rVV10, with Löwdin's projections of the states", "program": "our DFT code", "known_error": "In our tests on 61 crystals, our DFT code and VASP agreed within 0.05 eV on a centre and 1 point on a share nine times in ten, but another choice of orbitals often changes a share by 10 to 60% of itself, and typically moves a centre by 0.1 eV, or by 0.3 for an early metal's d and 0.7 for a metal's p."}, "notes": ["Our DFT code projects the states on free atoms' orbitals, made orthogonal by Löwdin's method, and our own script averages over energy, so counts and shares are approximate.", "A shell's centre is the mean energy of the middle 80% of its filled states, over all its element's atoms, and its marks are the means around their 10% and 90% points. Its count includes its share of the bonds, so a formally empty shell has one too.", "Energies are from the valence-band top, and states are counted down to −12 eV, or −17 for La 5d and At 6p. A shell may have gaps between its marks, so its centre is a mean and needn't be a level. Weight in a distant band can pull a mark far out, and the centre too.", "The shares of the highest filled and the lowest empty state are means over any states that are degenerate with them. Those within 0.3 eV can differ, since a flatter band nearby can outweigh that state.", "The rest of the states lies in shells that aren't named, such as most elements' outer s, or in no orbital, as between the atoms. Most metals' empty p shells aren't projected on, so their neighbours' counts and shares take in part of that weight.", "The d shell of La is wide enough to take in part of the neighbours' states, so its weight in the filled states can be too high.", "The f shell of La is empty in the free atom, so its count is mixed in from other states, and its weight in the filled states depends much on the projection.", "These states are calculated without spin–orbit coupling, which would split At 6p.", "The remaining notes are on the crystal's structure and ground state.", "Nearly all the compounds of At from which the hull is built are copies of like elements' compounds, so a missing competing phase is likelier than usual.", "Spin–orbit coupling, left out unless a result names it, is strong in At. In our r²SCAN tests it raised four astatides' formation energies by 0.2 eV per At atom, lowered KAtF₄'s by as much, and narrowed the astatides' gaps by up to 0.9 eV.", "The gap in r²SCAN+rVV10 is typically 20 to 30% too narrow, by our tests.", "With spin–orbit coupling a gap in r²SCAN+rVV10 is usually too narrow, so it needn't be nearer the real one than the gap without."], "values": {"filled_shells": {"La 5d": {"electrons_per_atom": 1.8, "centre_eV": -2.05, "lower_mark_eV": -9.2, "upper_mark_eV": -0.6}, "La 4f": {"electrons_per_atom": 0.2, "centre_eV": -0.91, "lower_mark_eV": -2.1, "upper_mark_eV": -0.3}, "At 6p": {"electrons_per_atom": 5.2, "centre_eV": -1.61, "lower_mark_eV": -3.2, "upper_mark_eV": -0.4}}, "shares_within_0.3_eV_of_the_valence_band_top_percent": {"At 6p": 93, "La 5d": 4, "La 4f": 2, "the rest": 2}, "shares_within_0.3_eV_of_the_conduction_band_bottom_percent": {"At 6p": 90, "La 5d": 4, "La 4f": 2, "the rest": 4}, "shares_of_the_highest_filled_state_percent": {"At 6p": 95, "La 4f": 2, "La 5d": 2, "the rest": 1}, "shares_of_the_lowest_empty_state_percent": {"At 6p": 87, "La 5d": 5, "La 4f": 1, "the rest": 6}}, "structure": {"cell": {"a": 7.991, "b": 8.548, "c": 8.361, "alpha": 68.05, "beta": 69.77, "gamma": 62.54}, "sites": [["La", "2i", 0.1486, 0.1999, 0.0034], ["At", "2i", 0.0963, 0.5835, 0.6695], ["At", "2i", 0.1595, 0.9986, 0.7389], ["At", "2i", 0.3192, 0.4685, 0.1211], ["At", "2i", 0.4153, 0.8579, 0.261]], "relaxed_in": "r²SCAN+rVV10", "starting_structure": "a guess, made by putting other elements into another crystal's structure, with its cell estimated from like compounds, by learned potentials and a fit to DFT's volumes"}, "ground_state": {"method": "r²SCAN+rVV10", "program": "our DFT code", "energy_above_hull_meV_per_atom": 28, "magnetic_order": "none"}, "run_times": {"this_property": ["Our DFT code, r²SCAN+rVV10 single point with density of states (10 atoms, 4×4×4 k-mesh, 8×8×8 k-mesh for the density of states): 2.8 min on 16 vCPUs (Intel Xeon)."]}}